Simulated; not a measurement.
{"formula": "Ni2RhSe4", "space_group": "Imma", "property": "magnetocrystalline anisotropy and orbital moments", "method": {"name": "r²SCAN with spin–orbit coupling, in the projected form, by second variation, summed by tetrahedra, without the spins' canting", "program": "dft", "known_error": "On 20 ferromagnetic metals in our tests, given their measured structures and orders, it had the measured easy direction for 16 and the anisotropy constant within a factor of two for 10, but another order can reverse its sign. r²SCAN has no unique form for spins that can tilt. On 60 random magnets with small cells, in the DFT code but with smearing, older PAW data and coarser k-meshes, the spin–orbit part in its multicollinear form, which we trust less, differed from the projected form's by a median of 21%, and had the other sign for 6."}, "notes": ["The anisotropy is for 0 K, and includes the dipolar energy. We haven't tested the orbital moments against measurements.", "The remaining notes are on the crystal's structure and ground state.", "Without a U, r²SCAN can turn an insulating sulfide or selenide with moments into a metal, as r²SCAN did GaV₄S₈ in our tests, though most such metals had no gap in HSE06 either."], "caution": "The crystal's structure or ground state is in some doubt; see the notes after the results.", "structure": {"cell": {"a": 7.093, "b": 7.154, "c": 10.064}, "sites": [["Ni", "4c", 0.25, 0.25, 0.25], ["Ni", "4e", 0, 0.25, 0.6261], ["Rh", "4a", 0, 0, 0], ["Se", "8h", 0, 0.0166, 0.2461], ["Se", "8i", 0.2393, 0.25, 0.0103]], "relaxed_in": "r²SCAN", "starting_structure": "a guess, made by putting other elements into another crystal's structure, and relaxing or resizing it with learned potentials"}, "values": {"anisotropy_constant_MJ_per_m3": 0.021, "anisotropy_energy_meV_per_magnetic_atom": 0.0083, "easy_axis": "a", "hard_axis": "b", "direction_is_clear_of_the_k_point_error": false, "orbital_moments_μB": {"spins along a": {"Ni1": 0.029, "Ni2": 0.038, "Rh": 0.006}, "spins along c": {"Ni1": 0.032, "Ni2": 0.044, "Rh": 0.004}}}, "ground_state": {"method": "r²SCAN", "program": "dft", "energy_above_hull_meV_per_atom": 0, "magnetic_order": "ferrimagnetic"}, "notes_on_the_results": {"notes": ["In the calculated order, spins are parallel out to 3.55 Å, and opposed in all of the Ni1–Ni2 pairs at 4.18 Å and in none of the Ni2–Ni2 pairs at 4.34 Å. An element's sites are numbered as they come in the structure. The real crystal's pattern can be another.", "Spin–orbit coupling is added to the collinear state by second variation. In r²SCAN the spin moments within atomic spheres are Ni1 −0.52, Ni2 0.44, Rh 0.05 μB.", "The easiest direction comes out as a. Spins along c cost 0.0083 meV per magnetic atom more, and along b, the hardest, 0.0620. The barrier between the first two is K = 0.021 MJ/m³, to within about 0.079 from the k-points and how they are summed. K is too near its error, so which direction is easier isn't settled.", "In meV per magnetic atom, the energy along c less that along a is made of −0.0171 from spin–orbit coupling in second variation with smearing, +0.0247 from removing the smearing and +0.0006 from the dipolar fields between the atoms (without a sample's shape). Half the change in each element's spin–orbit energy is Ni −0.0213, Rh +0.0299, Se −0.0273. That splits what two elements cause together equally between them, and would add up to the first part if second order were exact. The shares leave out what removing the smearing adds, so they are at best a rough guide to which element causes the anisotropy.", "Orbital moments are means over a site's atoms, projected on orthogonalised (Löwdin) atomic orbitals, in second variation, and positive where parallel to the atom's spin.", "The dipolar part is summed over the spin density of the run without spin–orbit coupling. It leaves out each atom's field on itself, taking an atom to be all the points that lie nearest to it.", "In its projected form, r²SCAN sees the spin density only along the direction that is being tested, so a tilt of the spins away from that direction has no exchange field. Symmetry lets the spins cant when they lie along some of these directions. The projected form leaves out the energy of that canting, which can exceed the whole anisotropy, and reverse its sign.", "The finest k-mesh has 1,728 points. The directions' energies are summed on it by tetrahedra, which have no smearing but converge more slowly with the k-mesh. The density, the spin and orbital moments and the elements' shares have a Gaussian smearing of 0.1 eV. The PAW data and the cutoff, of 528 eV, are the defaults of the DFT code.", "The remaining notes are on the crystal's structure and ground state.", "Learned potentials relaxed some other structures of this formula and put them higher, and DFT didn't calculate them, so one may still be lower.", "DFT often gives a metal weak moments that the real one lacks, so this one's may not be real."]}, "run_times": {"this_property": ["r²SCAN single point (14 atoms, 6×6×6 k-mesh, spin-polarised): 44 s on 8 vCPUs (Intel Xeon).", "NumPy and SciPy, dipolar sum over the spin density: 7 s on 8 vCPUs (Intel Xeon).", "r²SCAN single point with force-theorem magnetic anisotropy, continued from the converged state (14 atoms, 6×6×6 k-mesh, 12×12×12 k-mesh for the non-self-consistent bands, spin-polarised): 5.6 min on 8 vCPUs (Intel Xeon).", "Together these used 52 vCPU-minutes."]}}